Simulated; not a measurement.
{"reaction": "Mo(CO)5 + GeH4 → MoH(GeH3)(CO)5", "what": "Oxidative addition in the gas: the metal inserts into the Ge–H bond of GeH4.", "about": "One reaction of two uncharged molecules in the gas. The first is a precursor for atomic layer or chemical vapour deposition, a fragment of one or the product of its earlier exchanges, and the other a co-reactant, etchant, by-product or radical that it may meet. Such reactions run where doses overlap, and are only analogues of those on a surface. The reaction was listed by rule, so the same pair may react faster in another way, and its molecules may never have been made. Each is taken as a monomer, though some, such as BH3 and many of Al's, dimerise. Formulas show which atoms are joined, and no multiple bonds.", "method": {"program": "PySCF 2.15.1, in Gaussian basis sets with density fitting. Elements beyond Kr have scalar-relativistic core potentials, and lighter ones no relativity.", "search": "The learned potential OrbMol-v2 searched each molecule's shapes, conformers and spins. It sought the path from random guesses with the bonds half made, and by drawing the free molecules together, and followed each saddle down on both sides. Isomers of one complex are taken to interconvert freely.", "structures": "The lowest few forms of each molecule and the lowest path's saddles were relaxed in ωB97X-D3(BJ), in def2-TZVP with def2-SVP on C and H. So were that path's intermediates, and the reactants' complex and the deepest one where the potential binds them by over 34 kJ/mol, in one whole spin. That functional also gave the harmonic vibrations (by finite differences), the dipoles, the Mayer bond orders and the Hirshfeld charges, whose free atoms are spherical, spin-restricted Hartree–Fock ones. A structure that is marked as repeated is ωB97X-V's instead, as are its vibrations.", "energies": "Single points on those structures in def2-TZVPD, with no counterpoise correction. ωB97M-V is the main method, and each molecule has the spin that is lowest in it. Open shells are unrestricted, and so is a singlet saddle, pair's complex or molecule with a partly filled d shell, where ωB97X-D3(BJ) finds that lower. Those states were tested for stability only in that functional, from which the others start. The d⁰ molecules of Cr, Ru and Os were tested too, unless a doubt says otherwise, but are taken as open shells only where all four functionals prefer that by 8 kJ/mol or more, since exact exchange favours it. Other singlet molecules are restricted and untested. r²SCAN has no exact exchange, and usually puts barriers too low. Spin–orbit coupling is left out, but for the levels of free O, OH and halogen atoms, which are from separate first-order PBE0 runs in our DFT code.", "thermal_terms": "Ideal gases at 1 bar, of rigid rotors with unscaled harmonic vibrations, each in one conformer. The entropy of modes under about 100 cm⁻¹ is damped by Grimme's formula. All the methods share these terms."}, "known_errors": ["Against measurements on small molecules, ωB97M-V missed three of our five marks. Its reaction enthalpies are off by 7 kJ/mol on average (8%) in 27 cases with no transition metal, which passed, and by 20 (24%) in 14 with one, which missed. Its 16 rates of abstraction are off threefold on average, which passed. Its 12 other rates are off twentyfold, and their changes between like cases by 106%, which missed. The worst are its only two of transition metals: Ti(NMe2)4 with NH3 is ten million times too slow, for no known reason, and Fe(CO)4 with H2, which changes spin, 20,000 times too fast. Its 20 activation energies are off by 7 kJ/mol (42%), which missed. In that order CCSD(T), which lacks that Ti case, is off by 6%, 16%, elevenfold, eightfold and 21%. Four more cases have no calculated rate. Nearly all the rates are of silanes and germanes, and none is of Mo, W, Ru, Rh or Ir, nor of an exchange between centres, a silylation, an addition to an oxo or a transfer of O.", "In 47 random cases with a rate, most of them small, a separate search from other random starts gave one over ten times higher in 1 (2%), by 300,000 times, and over ten times lower in 2.", "DFT refines only the potential's lowest saddle for a stage, unless that fails. "], "molecules": {"Mo(CO)5": {"spin": "singlet", "charges_e": ["Mo +0.27"], "dipole_D": 2.78, "symmetry_number": 4}, "GeH4": {"spin": "singlet", "reacting_bonds": ["Ge–H 1.53 Å, order 0.96"], "charges_e": ["Ge +0.24"], "dipole_D": 0.0, "symmetry_number": 12}, "MoH(GeH3)(CO)5": {"spin": "singlet", "reacting_bonds": ["Mo–Ge 2.65 Å, order 0.70", "Mo–H 1.73 Å, order 0.67"], "charges_e": ["Mo +0.18"], "dipole_D": 1.11, "symmetry_number": 1}}, "the_parted_bond_in_the_product": "Ge–H 4.08 Å, order 0.00", "reaction_enthalpy_at_298_K_kJ_mol": {"ωB97M-V": -46.3, "PW6B95-D3(BJ)": -28.2, "PBE0-D3(BJ)": -37.7, "r²SCAN-D4": -30.2, "range": "18.1 kJ/mol, 51% of their mean size", "signs": "agree"}, "of_which_zero_point_kJ_mol": 2.1, "reaction_entropy_at_298_K_J_mol_K": -130.5, "ωB97M-V_reaction_free_energy_at_1_bar_kJ_mol": {"100 °C": 3.0, "200 °C": 16.6, "300 °C": 30.1, "400 °C": 43.3}, "paths": [{"whole_spin": "singlet", "tries": 192, "path": "The lowest found, which DFT didn't confirm whole, so it has no rate. A lower one may exist.", "stages": [{"repeated": "So it was repeated in ωB97X-V, which gave any structure and vibrations here.", "no_barrier": "On the potential the free reactants can fall together into an intermediate with both the old and the new bonds with no barrier. ωB97X-V single points at 21 places on that approach, from +2 to -82 kJ/mol over those molecules in their lowest spins (with the zero of the first run), show none over 4 kJ/mol, though one between two of them wouldn't show, and that functional and basis tend to bind more than ωB97M-V does."}, {"no_saddle_in_DFT": "The potential has one between an intermediate with both the old and the new bonds and the product. DFT converged one from it, but its descents didn't reach those minima.", "electronic_energy_of_the_potentials_saddle_over_the_free_reactants_kJ_mol": {"ωB97M-V": 196.9, "PW6B95-D3(BJ)": 197.8, "PBE0-D3(BJ)": 186.1, "r²SCAN-D4": 190.6, "range": "11.7 kJ/mol, 6% of their mean size", "signs": "agree"}}], "lowest_complexes_found": [{"what": "an intermediate with both the old and the new bonds", "enthalpy_over_the_free_reactants_at_298_K_kJ_mol": {"ωB97M-V": -80.2, "PW6B95-D3(BJ)": -73.4, "PBE0-D3(BJ)": -78.4, "r²SCAN-D4": -73.2, "range": "7.0 kJ/mol, 9% of their mean size", "signs": "agree"}, "entropy_at_298_K_J_mol_K": -133.4, "parting": ["Ge–H 1.65 Å, order 0.54"], "forming": ["Mo–Ge 2.82 Å, order 0.40", "Mo–H 1.85 Å, order 0.38"], "charge_on_the_first_reactants_atoms_e": -0.04}]}], "doubts": ["Some of these results are doubtful; see the notes after them."], "notes_on_the_results": {"doubts": ["In ωB97X-D3(BJ) MoH(GeH3)(CO)5 has a singlet form at least 33 kJ/mol lower, in which a new Ge–H bond has formed, so it may not last.", "On the potential the singlet saddle's descent towards the products stops in a strained form, about 115 kJ/mol over them. The way between the two wasn't sought, so the barrier may be higher."]}, "run_times": ["search over shapes, conformers and spins, with the learned potential OrbMol-v2, 3 runs (5 to 16 atoms): 10 to 72 s each on 4 vCPUs (AMD EPYC, Intel Xeon).", "ωB97X-D3(BJ) relaxations and vibrations, and single points in four functionals, in PySCF (11 atoms): 1,636 s on 8 vCPUs (AMD EPYC).", "ωB97X-D3(BJ) relaxations and vibrations, and single points in four functionals, in PySCF (5 atoms): 24 s on 4 vCPUs (AMD EPYC).", "ωB97X-D3(BJ) relaxations and vibrations, and single points in four functionals, in PySCF (16 atoms): 1,993 s on 16 vCPUs (AMD EPYC).", "search for a reaction's path, with the learned potential OrbMol-v2, 2 runs (16 atoms): 400 to 908 s each on 16 vCPUs (AMD EPYC).", "ωB97X-D3(BJ) single points along a path, and a saddle search from its top, in PySCF (16 atoms): 4,980 s on 16 vCPUs (AMD EPYC).", "ωB97X-V single points along a path, in PySCF (16 atoms): 1,796 s on 32 vCPUs (AMD EPYC).", "ωB97X-D3(BJ) saddle search and vibrations, and single points in four functionals, in PySCF (16 atoms): 4,590 s on 16 vCPUs (AMD EPYC).", "ωB97X-D3(BJ) relaxation of a complex, its vibrations, and single points in four functionals, in PySCF (16 atoms): 3,352 s on 16 vCPUs (Intel Xeon)."]}